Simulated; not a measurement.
{"series": "Wet etching by HF₂⁻ with NH₄⁺, with 3 further water molecules: Si–H, with OH or GeH₃ on the centre", "what_changes": "the number of GeH₃ groups on the centre", "about": "These values are gathered from the members' own records, and the series may have further members that aren't given here. A pair of members is compared in the methods that have both. The methods disagree on it if two put it in opposite orders, each by more than any stated margin, and it's otherwise too close to tell if one is within that margin. Signs are counted likewise. A percentage is null where the mean size is within the margin. Agreement between methods doesn't show that they're right.", "quantities": [{"quantity": "the free-energy barrier at 25 °C, in kJ/mol, as the largest rise from the separate reactants, their complex or an intermediate", "methods_and_checks": ["Each cluster is a free molecule, whose name gives the bond that breaks after a dash, or as atoms 1 and 2 of its SMILES, and one step's rate isn't a film's etch rate. The functionals' values are def2-TZVPD single points by PySCF 2.15.1, in SMD water unless another continuum is named, on B3LYP-D4's structures, which a learned potential proposed, and with B3LYP-D4's vibrations. Any CCSD(T) is Psi4 1.11's DLPNO, with MP2's correction to the basis limit and ωB97M-V's solvation. The separate reactants are the cluster alone, and the etchant with its waters, each at 1 mol/L but for water, which is pure. Every method's barrier is along the path whose top is the lowest found by ωB97M-V, though it may start from a minimum beside that path, and every method's highest free energy is on that same path, which needn't be the lowest by the other methods. These calculations missed their check against measurements. ωB97M-V's barriers are 13 kJ/mol (17%) off on average for molecules in water, and order 49 of 53 clearly different pairs rightly, but its differences are about as far off as the measured ones are large. Against films' etch rates it's 27 kJ/mol (30%) off for Si, Ge and their compounds, and 44 (54%) too low for metals' oxides. It orders only 24 of 35 clear pairs of films rightly, and wrongly makes nitride faster than silica in dilute HF, and Ge slower than Si in H₂O₂.", "The etchant's parts start together, and the cost of bringing them together from a dilute bath is left out."], "members": [{"member": "Si(OH)₃–H", "note": "Associative. Its zero leaves out the coming together of HF₂⁻ and NH₄⁺ from a dilute bath, whose free energy is +11 kJ/mol by ωB97M-V at 1 mol/L, from three waters round each.", "ωB97M-V": 60.9, "PBE0-D3(BJ)": 56.7, "r²SCAN-D4": 48.4, "LC-ωPBE-D3(BJ)": 67.7, "CCSD(T)": 65.8, "ωB97M-V in C-PCM": 60.9}, {"member": "Si(GeH₃)₃–H", "note": "Associative. Its zero leaves out the coming together of HF₂⁻ and NH₄⁺ from a dilute bath, whose free energy is +11 kJ/mol by ωB97M-V at 1 mol/L, from three waters round each.", "ωB97M-V": 88.7, "PBE0-D3(BJ)": 87.1, "r²SCAN-D4": 79.3, "LC-ωPBE-D3(BJ)": 91.7, "ωB97M-V in C-PCM": 95.0}], "agreement": {"margin": 4.0, "all methods": {"on_each_member's_sign": {"agree": 2, "disagree": 0}, "on_each_pair's_order": {"agree": 1, "disagree": 0}}, "PBE0-D3(BJ) against ωB97M-V": {"on_each_member's_sign": {"agree": 2, "disagree": 0}, "on_each_pair's_order": {"agree": 1, "disagree": 0}, "mean_difference": -2.9, "mean_absolute_difference_as_percent_of_the_mean_size": 3.9, "mean_absolute_difference_in_changes_between_members_as_percent_of_their_mean_size": 9.4}, "r²SCAN-D4 against ωB97M-V": {"on_each_member's_sign": {"agree": 2, "disagree": 0}, "on_each_pair's_order": {"agree": 1, "disagree": 0}, "mean_difference": -11.0, "mean_absolute_difference_as_percent_of_the_mean_size": 14.6, "mean_absolute_difference_in_changes_between_members_as_percent_of_their_mean_size": 11.2}, "LC-ωPBE-D3(BJ) against ωB97M-V": {"on_each_member's_sign": {"agree": 2, "disagree": 0}, "on_each_pair's_order": {"agree": 1, "disagree": 0}, "mean_difference": 4.9, "mean_absolute_difference_as_percent_of_the_mean_size": 6.6, "mean_absolute_difference_in_changes_between_members_as_percent_of_their_mean_size": 13.7}, "ωB97M-V in C-PCM against ωB97M-V": {"on_each_member's_sign": {"agree": 2, "disagree": 0}, "on_each_pair's_order": {"agree": 1, "disagree": 0}, "mean_difference": 3.15, "mean_absolute_difference_as_percent_of_the_mean_size": 4.2, "mean_absolute_difference_in_changes_between_members_as_percent_of_their_mean_size": 22.7}}}, {"quantity": "the path's highest free energy above the separate reactants at 25 °C, in kJ/mol", "methods_and_checks": ["Each cluster is a free molecule, whose name gives the bond that breaks after a dash, or as atoms 1 and 2 of its SMILES, and one step's rate isn't a film's etch rate. The functionals' values are def2-TZVPD single points by PySCF 2.15.1, in SMD water unless another continuum is named, on B3LYP-D4's structures, which a learned potential proposed, and with B3LYP-D4's vibrations. Any CCSD(T) is Psi4 1.11's DLPNO, with MP2's correction to the basis limit and ωB97M-V's solvation. The separate reactants are the cluster alone, and the etchant with its waters, each at 1 mol/L but for water, which is pure. Every method's barrier is along the path whose top is the lowest found by ωB97M-V, though it may start from a minimum beside that path, and every method's highest free energy is on that same path, which needn't be the lowest by the other methods. These calculations missed their check against measurements. ωB97M-V's barriers are 13 kJ/mol (17%) off on average for molecules in water, and order 49 of 53 clearly different pairs rightly, but its differences are about as far off as the measured ones are large. Against films' etch rates it's 27 kJ/mol (30%) off for Si, Ge and their compounds, and 44 (54%) too low for metals' oxides. It orders only 24 of 35 clear pairs of films rightly, and wrongly makes nitride faster than silica in dilute HF, and Ge slower than Si in H₂O₂.", "The etchant's parts start together, and the cost of bringing them together from a dilute bath is left out."], "members": [{"member": "Si(OH)₃–H", "ωB97M-V": 60.9, "PBE0-D3(BJ)": 56.7, "r²SCAN-D4": 47.7, "LC-ωPBE-D3(BJ)": 67.7, "CCSD(T)": 65.8, "ωB97M-V in C-PCM": 60.9}, {"member": "Si(GeH₃)₃–H", "ωB97M-V": 88.7, "PBE0-D3(BJ)": 87.1, "r²SCAN-D4": 79.3, "LC-ωPBE-D3(BJ)": 91.7, "ωB97M-V in C-PCM": 95.0}], "agreement": {"margin": 4.0, "all methods": {"on_each_member's_sign": {"agree": 2, "disagree": 0}, "on_each_pair's_order": {"agree": 1, "disagree": 0}}, "PBE0-D3(BJ) against ωB97M-V": {"on_each_member's_sign": {"agree": 2, "disagree": 0}, "on_each_pair's_order": {"agree": 1, "disagree": 0}, "mean_difference": -2.9, "mean_absolute_difference_as_percent_of_the_mean_size": 3.9, "mean_absolute_difference_in_changes_between_members_as_percent_of_their_mean_size": 9.4}, "r²SCAN-D4 against ωB97M-V": {"on_each_member's_sign": {"agree": 2, "disagree": 0}, "on_each_pair's_order": {"agree": 1, "disagree": 0}, "mean_difference": -11.3, "mean_absolute_difference_as_percent_of_the_mean_size": 15.1, "mean_absolute_difference_in_changes_between_members_as_percent_of_their_mean_size": 13.7}, "LC-ωPBE-D3(BJ) against ωB97M-V": {"on_each_member's_sign": {"agree": 2, "disagree": 0}, "on_each_pair's_order": {"agree": 1, "disagree": 0}, "mean_difference": 4.9, "mean_absolute_difference_as_percent_of_the_mean_size": 6.6, "mean_absolute_difference_in_changes_between_members_as_percent_of_their_mean_size": 13.7}, "ωB97M-V in C-PCM against ωB97M-V": {"on_each_member's_sign": {"agree": 2, "disagree": 0}, "on_each_pair's_order": {"agree": 1, "disagree": 0}, "mean_difference": 3.15, "mean_absolute_difference_as_percent_of_the_mean_size": 4.2, "mean_absolute_difference_in_changes_between_members_as_percent_of_their_mean_size": 22.7}}}]}